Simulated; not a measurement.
{"material": "Fddd TiSi₂(111) on P4₂/mnm MgSb₂O₆(100)", "family": "metals on semiconductors and insulators", "design": {"substrate": "MgSb2O6", "film": "TiSi2", "fit": 1}, "method": "One abrupt interface between two stoichiometric slabs in vacuum, at 0 K, with the film strained to the substrate. Indices are on the axes of each space group's standard setting. Each crystal was relaxed beforehand in r²SCAN+rVV10 in VASP. The learned potential PET-MAD ranked its faces and endings, and with D3 chose the arrangement, and but for magnetic metals and some other magnets set the film's thinning and inner displacements and each slab's far face, which DFT holds as they are. r²SCAN+rVV10 in our DFT code (PAW, 480 eV, dipole correction) relaxed up to 6 Å on each side of the interface, and the same atoms of each slab alone, for up to three pairs of endings. The values are those of the pair with the highest work of separation less the cost of its two cuts, which is the potential's less what the bare slabs gain in DFT. Band edges are those of the unstrained bulk crystals in HSE06, plus any spin–orbit shift from r²SCAN in VASP, lined up by the atoms' potentials in each slab's middle, and followed to the interface along any field there.", "check_against_measurements": {"summary": "The barriers were compared with published measurements on 249 pairs, whatever face was measured and with a pair's two barriers related by its measured gap, and were 0.45 eV off for electrons and 0.53 for holes (root mean square), with the largest misses on wide gaps. Their differences between two substrates under one metal beat predicting none, though for electrons only narrowly without the gaps of over 5 eV, but those between two metals on one substrate didn't: they were 0.44 eV off against 0.38, though 70% of those measured at 0.2 eV or more had the right sign. The works were compared with those of 62 pairs, mostly from liquid drops on ceramics or glass and then raised by 28% (the median by which the solid metals' calculated surface energies exceed their liquids' measured surface tensions), and were 0.76 J/m² too high on average, most of all on nitrides, SiC and diamond, and their differences were worse than predicting none (1.04 against 0.54 J/m²). The dipole is unchecked. Where two metals' barriers were calculated to differ by 0.65 eV or more, the measured difference was typically a third of that, so a ranking of metals is the calculation's, and may not hold in real contacts. The 25 electron barriers that were calculated at 0.6 eV or less, with 1.5 eV or more for holes, were 0.5 eV too low on average. About a fifth of the library was added after this comparison: most of its magnets, ordered alloys and semimetals, every crystal of over 24 atoms, and those with Pr, Nd or a noble gas. Eleven electron barriers with those metals, seven of them Cr's, were then 0.77 eV off, or 0.43 without Cr on BN, which was 2.2 eV too low. Three more were stopped unfinished.", "properties": {"electron barrier": {"bar": "missed, with an error in a change of substrate of 0.63 eV, against a bar of 0.40 and 1.31 for predicting no change", "least_change_taken_as_resolved": "0.65 eV"}, "hole barrier": {"bar": "missed, with an error in a change of substrate of 0.80 eV, against a bar of 0.40 and 1.71 for predicting no change", "least_change_taken_as_resolved": "0.8 eV"}}, "failed": {"a barrier's change between two metals on one substrate": "an error of 0.44 eV, against a bar of 0.40 and 0.38 for predicting no change", "work of separation": "an error in a change of 1.04 J/m², against a bar of 0.45 and 0.54 for predicting no change"}}, "known_limit": "Against measurements of liquid metals on crystals with a gap, this method's works of separation did worse than predicting no change. They are those of ideal, clean faces, and can be many times the measured ones, above all on diamond, SiC and nitrides.", "warnings": ["Nothing tests how far the two crystals would react in time, or whether this interface could be grown. Other faces, endings or oxygen contents can give very different values."], "caution": "Some of these results are doubtful; see the notes after them.", "substrate": {"formula": "MgSb2O6", "space_group": "P4_2/mnm", "lattice_lengths_A": [4.65, 4.65, 9.254], "face": "(100)", "cells_in_the_ending": 1, "outer_planes_before_relaxing": "O₃, MgSb₂ at 0.9 Å, O₃ at 1.8 Å, O₃ at 2.3 Å", "on_the_relaxed_bare_face": "each element's outermost atom lies at a depth of 0.0 Å for O, 1.0 Å for Mg and 1.1 Å for Sb", "hse06_gap_eV": 3.27, "r2scan_rvv10_gap_without_spin_orbit_coupling_eV": 2.16, "spin_orbit_coupling_included": true, "bare_ionisation_energy_eV": 9.53, "bare_electron_affinity_eV": 6.26}, "film": {"formula": "TiSi2", "space_group": "Fddd", "lattice_lengths_A": [4.777, 8.226, 8.508], "face": "(111)", "cells_in_the_ending": 1, "outer_planes_before_relaxing": "Si, Si at 0.9 Å, Ti at 1.3 Å, Ti at 2.2 Å (the cut goes through a plane of Si₂, and leaves it partly filled, with Si)", "on_the_relaxed_bare_face": "each element's outermost atom lies at a depth of 0.0 Å for Si and 1.0 Å for Ti", "note": "The lattice lengths are the unstrained crystal's, and the bare levels the strained film's.", "bare_work_function_eV": 4.57}, "fit": "4 cells of TiSi₂(111) on 2 of MgSb₂O₆(100), with [1-10] along [010], in 86.1 Å² and 240 atoms; the film is strained by −2.1% and −2.3% in the plane and +1.1% along its normal", "values": {"electron_barrier_eV": -0.24, "hole_barrier_eV": 3.51, "work_of_separation_J_per_m2": 2.49, "shortest_distance_across_A": 1.63, "interface_dipole_eV": -1.46}, "standard_errors": {"electron_barrier_eV": 0.24, "hole_barrier_eV": 0.24, "interface_dipole_eV": 0.24}, "definitions": {"electron_barrier_eV": "The substrate's conduction edge less the Fermi level.", "hole_barrier_eV": "The Fermi level less the substrate's valence edge.", "work_of_separation_J_per_m2": "The energy to part the interface into two relaxed slabs, with the film still strained.", "shortest_distance_across_A": "The shortest distance between an atom of the substrate and one of the film.", "interface_dipole_eV": "How far joining raises the film's levels against the substrate's, from where a common vacuum level puts them.", "standard_errors": "Rough allowances for tied endings, a field in a slab, charge in r²SCAN's bands or a semimetal's gap on the k-mesh. They aren't statistical, and leave out the method's own error."}, "search": ["the learned potential PET-MAD, with D3's dispersion, relaxed 32 placings, and has a work of separation of 2.77 J/m² for this one", "MgSb₂O₆ ends, before relaxing and in one cell of its face, in O₃, MgSb₂ at 0.9 Å, O₃ at 1.8 Å, O₃ at 2.3 Å", "TiSi₂ ends, before relaxing and in one cell of its face, in Si, Si at 0.9 Å, Ti at 1.3 Å, Ti at 2.2 Å (the cut goes through a plane of Si₂, and leaves it partly filled, with Si)"], "other_endings": [], "bonding": "shortest distance across 1.63 Å (Si–O, the film's atom first); contacts within 1.17 times their covalent radii and 0.7 Å of both atoms' shortest: Si–O 8.1 per nm² at 1.63–1.84 Å, Ti–O 3.5 per nm² at 2.06–2.18 Å", "structure": {"cell_A": [[4.65, 0.0, 0.0], [0.0, 18.508, 0.0], [0.0, 0.0, 48.0]], "symbols": "O O O Mg Sb Sb O O O O O O Mg Sb Sb O O O O O O Mg Sb Sb O O O O O O Mg Sb Sb O O O O O O Mg Sb Sb O O O O O O Mg Sb Sb O O O O O O Mg Sb Sb O O O O O O Mg Sb Sb O O O O O O Mg Sb Sb O O O O O O Mg Sb Sb O O O O O O Mg Sb Sb O O O O O O Mg Sb Sb O O O O O O Mg Sb Sb O O O O O O Mg Sb Sb O O O O O O Mg Sb Sb O O O O O O Mg Sb Sb O O O Si Si Ti Ti Si Si Si Si Ti Ti Si Si Si Si Ti Ti Si Si Si Si Ti Ti Si Si Si Si Ti Ti Si Si Si Si Ti Ti Si Si Si Si Ti Ti Si Si Si Si Ti Ti Si Si Si Si Ti Ti Si Si Si Si Ti Ti Si Si Si Si Ti Ti Si Si Si Si Ti Ti Si Si Si Si Ti Ti Si Si Si Si Ti Ti Si Si Si Si Ti Ti Si Si Si Si Ti Ti Si Si", "substrate_atoms": 144, "positions_from_the_learned_potential_A": [[2.92, 6.29, 6.98], [2.92, 2.96, 6.98], [3.15, 18.51, 7.11], [2.37, 4.63, 7.95], [2.41, 1.56, 8.09], [2.41, 7.7, 8.09], [1.31, 18.51, 8.81], [1.27, 3.02, 8.92], [1.27, 6.24, 8.92], [3.68, 7.7, 9.56], [3.68, 1.56, 9.56], [3.7, 4.63, 9.53], [0.02, 0.0, 10.44], [4.64, 6.17, 10.41], [4.64, 3.08, 10.41], [0.89, 4.63, 11.29], [0.94, 1.59, 11.32], [0.94, 7.67, 11.32], [3.26, 6.21, 11.84], [3.26, 3.04, 11.84], [3.22, 0.0, 11.88], [2.33, 4.63, 12.76], [2.33, 1.55, 12.76], [2.33, 7.7, 12.76], [1.44, 0.0, 13.65], [1.4, 3.04, 13.68], [1.4, 6.21, 13.68], [3.73, 7.67, 14.16], [3.73, 1.59, 14.16], [3.76, 4.63, 14.19], [0.0, 0.0, 15.08], [0.0, 6.18, 15.08], [0.0, 3.08, 15.08], [0.89, 4.63, 15.97], [0.92, 1.59, 16.0], [0.92, 7.67, 16.0], [3.25, 6.21, 16.49], [3.25, 3.04, 16.49], [3.21, 0.0, 16.52], [2.33, 4.63, 17.41], [2.33, 1.55, 17.41], [2.33, 7.7, 17.41], [1.44, 0.0, 18.3], [1.4, 3.04, 18.33], [1.4, 6.21, 18.33], [3.73, 7.67, 18.81], [3.73, 1.59, 18.81], [3.76, 4.63, 18.84], [0.0, 0.0, 19.73], [0.0, 6.18, 19.73], [0.0, 3.08, 19.73], [0.87, 4.63, 20.66], [0.91, 1.6, 20.71], [0.9, 7.66, 20.71], [3.25, 6.21, 21.18], [3.26, 3.04, 21.19], [3.22, 0.0, 21.2], [2.32, 4.63, 22.1], [2.35, 1.55, 22.08], [2.34, 7.71, 22.07], [1.44, 0.02, 22.98], [1.47, 3.0, 23.12], [1.46, 6.27, 23.14], [3.73, 7.76, 23.52], [3.7, 1.52, 23.63], [3.84, 4.62, 23.45], [0.12, 18.44, 24.42], [4.64, 6.3, 24.48], [4.61, 3.1, 24.43], [1.86, 5.25, 26.27], [0.66, 1.01, 26.02], [0.89, 7.93, 25.53], [2.92, 15.55, 6.98], [2.92, 12.21, 6.98], [3.15, 9.25, 7.11], [2.37, 13.88, 7.95], [2.41, 10.81, 8.09], [2.41, 16.95, 8.09], [1.31, 9.25, 8.81], [1.27, 12.27, 8.92], [1.27, 15.49, 8.92], [3.68, 16.95, 9.56], [3.68, 10.81, 9.56], [3.7, 13.88, 9.53], [0.02, 9.25, 10.44], [4.64, 15.43, 10.41], [4.64, 12.34, 10.41], [0.89, 13.88, 11.29], [0.94, 10.84, 11.32], [0.94, 16.92, 11.32], [3.26, 15.46, 11.84], [3.26, 12.3, 11.84], [3.22, 9.25, 11.88], [2.33, 13.88, 12.76], [2.33, 10.8, 12.76], [2.33, 16.96, 12.76], [1.44, 9.25, 13.65], [1.4, 12.3, 13.68], [1.4, 15.47, 13.68], [3.73, 16.92, 14.16], [3.73, 10.84, 14.16], [3.76, 13.88, 14.19], [0.0, 9.25, 15.08], [0.0, 15.43, 15.08], [0.0, 12.33, 15.08], [0.89, 13.88, 15.97], [0.92, 10.84, 16.0], [0.92, 16.92, 16.0], [3.25, 15.47, 16.49], [3.25, 12.3, 16.49], [3.21, 9.25, 16.52], [2.33, 13.88, 17.41], [2.33, 10.8, 17.41], [2.33, 16.96, 17.41], [1.44, 9.25, 18.3], [1.4, 12.3, 18.33], [1.4, 15.47, 18.33], [3.73, 16.92, 18.81], [3.73, 10.84, 18.81], [3.76, 13.88, 18.84], [0.0, 9.25, 19.73], [0.0, 15.43, 19.73], [0.0, 12.33, 19.73], [0.86, 13.88, 20.64], [0.88, 10.85, 20.72], [0.89, 16.93, 20.69], [3.24, 15.49, 21.16], [3.21, 12.28, 21.11], [3.22, 9.25, 21.18], [2.28, 13.87, 22.01], [2.35, 10.81, 22.05], [2.3, 16.96, 22.06], [1.49, 9.27, 22.96], [1.47, 12.24, 23.11], [1.41, 15.46, 23.02], [3.68, 17.0, 23.52], [3.72, 10.8, 23.53], [3.83, 13.81, 23.21], [0.11, 9.29, 24.29], [4.49, 15.39, 24.29], [4.59, 12.37, 24.39], [2.03, 14.55, 26.47], [0.62, 10.51, 25.83], [1.14, 16.91, 25.3], [1.92, 16.77, 41.02], [4.14, 14.06, 40.45], [3.02, 11.84, 40.06], [1.89, 14.57, 39.28], [0.66, 12.41, 38.67], [4.2, 15.14, 37.93], [3.05, 12.97, 37.63], [1.95, 15.66, 36.67], [0.7, 13.54, 36.33], [3.07, 11.66, 35.45], [3.02, 14.13, 35.09], [0.73, 12.24, 34.18], [0.74, 14.7, 33.87], [3.11, 12.81, 32.95], [3.06, 15.28, 32.6], [0.79, 13.4, 31.72], [0.7, 15.87, 31.38], [3.11, 13.95, 30.47], [1.92, 11.8, 30.11], [0.88, 14.51, 29.32], [4.21, 12.4, 28.81], [3.33, 15.11, 28.06], [1.88, 13.12, 27.62], [1.23, 16.08, 26.69], [0.75, 12.15, 41.02], [2.98, 9.44, 40.45], [1.86, 7.22, 40.06], [0.73, 9.94, 39.28], [4.14, 7.78, 38.67], [3.04, 10.52, 37.93], [1.88, 8.35, 37.63], [0.78, 11.04, 36.67], [4.19, 8.91, 36.33], [1.91, 7.03, 35.45], [1.86, 9.5, 35.09], [4.22, 7.62, 34.18], [4.23, 10.07, 33.87], [1.94, 8.18, 32.95], [1.89, 10.66, 32.6], [4.26, 8.78, 31.69], [4.18, 11.28, 31.35], [1.92, 9.34, 30.37], [0.77, 7.18, 30.08], [4.29, 9.92, 29.36], [3.1, 7.75, 28.7], [1.86, 10.58, 27.86], [0.94, 8.16, 27.2], [4.12, 10.24, 27.0], [4.24, 7.52, 41.02], [1.82, 4.81, 40.45], [0.7, 2.59, 40.06], [4.22, 5.32, 39.28], [2.98, 3.15, 38.67], [1.87, 5.89, 37.93], [0.72, 3.72, 37.63], [4.27, 6.41, 36.67], [3.03, 4.28, 36.33], [0.74, 2.4, 35.45], [0.7, 4.87, 35.09], [3.06, 2.99, 34.18], [3.07, 5.44, 33.87], [0.78, 3.56, 32.95], [0.73, 6.03, 32.6], [3.09, 4.16, 31.72], [3.02, 6.64, 31.35], [0.74, 4.71, 30.44], [4.27, 2.53, 30.17], [3.15, 5.26, 29.33], [1.89, 3.06, 28.88], [0.89, 5.75, 27.97], [4.19, 3.7, 27.76], [3.26, 5.92, 26.84], [3.08, 2.89, 41.02], [0.66, 0.18, 40.45], [4.19, 16.47, 40.06], [3.05, 0.69, 39.28], [1.82, 17.03, 38.67], [0.71, 1.26, 37.93], [4.21, 17.6, 37.63], [3.11, 1.78, 36.67], [1.86, 18.16, 36.33], [4.23, 16.28, 35.45], [4.18, 0.25, 35.09], [1.89, 16.87, 34.18], [1.91, 0.81, 33.87], [4.27, 17.44, 32.95], [4.22, 1.4, 32.6], [1.91, 18.03, 31.74], [1.85, 2.02, 31.38], [4.18, 0.1, 30.46], [3.09, 16.41, 30.21], [1.91, 0.62, 29.38], [0.69, 16.98, 28.93], [4.23, 1.25, 27.95], [3.04, 17.55, 27.81], [1.96, 1.15, 26.99]], "relaxed_positions_A": [[2.92, 6.29, 6.98], [2.92, 2.96, 6.98], [3.15, 18.51, 7.11], [2.37, 4.63, 7.95], [2.41, 1.56, 8.09], [2.41, 7.7, 8.09], [1.31, 18.51, 8.81], [1.27, 3.02, 8.92], [1.27, 6.24, 8.92], [3.68, 7.7, 9.56], [3.68, 1.56, 9.56], [3.7, 4.63, 9.53], [0.02, 0.0, 10.44], [4.64, 6.17, 10.41], [4.64, 3.08, 10.41], [0.89, 4.63, 11.29], [0.94, 1.59, 11.32], [0.94, 7.67, 11.32], [3.26, 6.21, 11.84], [3.26, 3.04, 11.84], [3.22, 0.0, 11.88], [2.33, 4.63, 12.76], [2.33, 1.55, 12.76], [2.33, 7.7, 12.76], [1.44, 0.0, 13.65], [1.4, 3.04, 13.68], [1.4, 6.21, 13.68], [3.73, 7.67, 14.16], [3.73, 1.59, 14.16], [3.76, 4.63, 14.19], [0.0, 0.0, 15.08], [0.0, 6.18, 15.08], [0.0, 3.08, 15.08], [0.89, 4.63, 15.97], [0.92, 1.59, 16.0], [0.92, 7.67, 16.0], [3.25, 6.21, 16.49], [3.25, 3.04, 16.49], [3.21, 0.0, 16.52], [2.33, 4.63, 17.41], [2.33, 1.55, 17.41], [2.33, 7.7, 17.41], [1.44, 0.0, 18.3], [1.4, 3.04, 18.33], [1.4, 6.21, 18.33], [3.73, 7.67, 18.81], [3.73, 1.59, 18.81], [3.76, 4.63, 18.84], [0.0, 0.0, 19.73], [0.0, 6.18, 19.73], [0.0, 3.08, 19.73], [0.89, 4.63, 20.63], [0.92, 1.59, 20.68], [0.93, 7.66, 20.68], [3.26, 6.22, 21.15], [3.26, 3.02, 21.16], [3.21, -0.01, 21.19], [2.32, 4.63, 22.09], [2.35, 1.54, 22.07], [2.35, 7.71, 22.07], [1.42, 0.02, 22.96], [1.44, 2.99, 23.05], [1.45, 6.27, 23.07], [3.72, 7.74, 23.52], [3.68, 1.52, 23.61], [3.82, 4.6, 23.42], [0.1, 18.44, 24.43], [4.69, 6.28, 24.51], [4.6, 3.11, 24.4], [1.75, 5.35, 26.21], [0.58, 1.03, 26.04], [0.9, 7.96, 25.49], [2.92, 15.55, 6.98], [2.92, 12.21, 6.98], [3.15, 9.25, 7.11], [2.37, 13.88, 7.95], [2.41, 10.81, 8.09], [2.41, 16.95, 8.09], [1.31, 9.25, 8.81], [1.27, 12.27, 8.92], [1.27, 15.49, 8.92], [3.68, 16.95, 9.56], [3.68, 10.81, 9.56], [3.7, 13.88, 9.53], [0.02, 9.25, 10.44], [4.64, 15.43, 10.41], [4.64, 12.34, 10.41], [0.89, 13.88, 11.29], [0.94, 10.84, 11.32], [0.94, 16.92, 11.32], [3.26, 15.46, 11.84], [3.26, 12.3, 11.84], [3.22, 9.25, 11.88], [2.33, 13.88, 12.76], [2.33, 10.8, 12.76], [2.33, 16.96, 12.76], [1.44, 9.25, 13.65], [1.4, 12.3, 13.68], [1.4, 15.47, 13.68], [3.73, 16.92, 14.16], [3.73, 10.84, 14.16], [3.76, 13.88, 14.19], [0.0, 9.25, 15.08], [0.0, 15.43, 15.08], [0.0, 12.33, 15.08], [0.89, 13.88, 15.97], [0.92, 10.84, 16.0], [0.92, 16.92, 16.0], [3.25, 15.47, 16.49], [3.25, 12.3, 16.49], [3.21, 9.25, 16.52], [2.33, 13.88, 17.41], [2.33, 10.8, 17.41], [2.33, 16.96, 17.41], [1.44, 9.25, 18.3], [1.4, 12.3, 18.33], [1.4, 15.47, 18.33], [3.73, 16.92, 18.81], [3.73, 10.84, 18.81], [3.76, 13.88, 18.84], [0.0, 9.25, 19.73], [0.0, 15.43, 19.73], [0.0, 12.33, 19.73], [0.87, 13.88, 20.62], [0.91, 10.85, 20.68], [0.91, 16.92, 20.66], [3.24, 15.49, 21.14], [3.22, 12.28, 21.1], [3.23, 9.26, 21.18], [2.28, 13.87, 22.02], [2.35, 10.81, 22.05], [2.29, 16.96, 22.07], [1.46, 9.27, 22.93], [1.44, 12.24, 23.06], [1.37, 15.46, 22.99], [3.67, 16.99, 23.51], [3.69, 10.83, 23.53], [3.8, 13.82, 23.24], [0.07, 9.29, 24.27], [4.49, 15.39, 24.31], [4.62, 12.36, 24.42], [2.0, 14.59, 26.48], [0.56, 10.57, 25.74], [1.15, 16.91, 25.3], [1.88, 16.77, 41.09], [4.11, 14.06, 40.51], [2.99, 11.84, 40.12], [1.86, 14.56, 39.34], [0.62, 12.4, 38.73], [4.17, 15.14, 37.99], [3.01, 12.97, 37.7], [1.91, 15.66, 36.74], [0.67, 13.53, 36.4], [3.04, 11.65, 35.52], [2.99, 14.12, 35.16], [0.7, 12.24, 34.24], [0.71, 14.69, 33.94], [3.07, 12.8, 33.02], [3.02, 15.28, 32.67], [0.79, 13.39, 31.77], [0.67, 15.86, 31.43], [3.12, 13.94, 30.51], [1.89, 11.81, 30.13], [0.87, 14.52, 29.35], [4.19, 12.39, 28.81], [3.32, 15.13, 28.08], [1.84, 13.15, 27.61], [1.22, 16.12, 26.72], [0.72, 12.14, 41.09], [2.95, 9.43, 40.51], [1.83, 7.21, 40.12], [0.69, 9.94, 39.34], [4.11, 7.77, 38.73], [3.0, 10.51, 37.99], [1.85, 8.34, 37.7], [0.75, 11.03, 36.74], [4.16, 8.9, 36.4], [1.87, 7.03, 35.52], [1.83, 9.49, 35.16], [4.18, 7.61, 34.24], [4.2, 10.06, 33.94], [1.91, 8.18, 33.02], [1.86, 10.65, 32.67], [4.25, 8.77, 31.75], [4.17, 11.27, 31.41], [1.88, 9.33, 30.43], [0.74, 7.18, 30.1], [4.24, 9.95, 29.41], [3.09, 7.77, 28.72], [1.9, 10.58, 27.88], [0.98, 8.2, 27.16], [4.18, 10.24, 27.04], [4.21, 7.51, 41.09], [1.78, 4.8, 40.51], [0.67, 2.59, 40.12], [4.18, 5.31, 39.34], [2.95, 3.15, 38.73], [1.84, 5.88, 37.99], [0.69, 3.71, 37.7], [4.24, 6.4, 36.74], [2.99, 4.28, 36.4], [0.71, 2.4, 35.52], [0.66, 4.87, 35.16], [3.02, 2.98, 34.24], [3.04, 5.44, 33.94], [0.75, 3.55, 33.02], [0.7, 6.02, 32.67], [3.06, 4.15, 31.76], [3.0, 6.64, 31.43], [0.71, 4.7, 30.5], [4.22, 2.52, 30.2], [3.05, 5.3, 29.35], [1.86, 3.09, 28.91], [0.81, 5.79, 27.98], [4.14, 3.72, 27.83], [3.15, 5.86, 26.9], [3.05, 2.89, 41.09], [0.62, 0.18, 40.51], [4.15, 16.47, 40.12], [3.02, 0.68, 39.34], [1.79, 17.03, 38.73], [0.68, 1.26, 37.99], [4.17, 17.6, 37.7], [3.07, 1.78, 36.74], [1.83, 18.16, 36.4], [4.2, 16.28, 35.52], [4.15, 0.24, 35.16], [1.86, 16.87, 34.24], [1.87, 0.81, 33.94], [4.23, 17.43, 33.02], [4.18, 1.4, 32.67], [1.89, 18.02, 31.79], [1.84, 2.0, 31.44], [4.18, 0.09, 30.53], [3.04, 16.41, 30.23], [1.86, 0.63, 29.4], [0.67, 16.99, 28.95], [4.19, 1.26, 27.94], [2.96, 17.58, 27.82], [1.89, 1.17, 27.02]], "largest_force_eV_per_A": 0.041}, "notes_on_the_results": {"warnings": ["The Fermi level has reached r²SCAN's own conduction band, whose carriers hold it back, so the barriers are less sure. The edges are read just behind the relaxed atoms.", "A negative barrier's size isn't reliable, since the edges were corrected after the charge had settled, and the k-mesh misses the band's extremum. It means that there is little or no barrier, and that the other is about the gap.", "The joined cell has rearranged, moving an atom of O in MgSb₂O₆ by 1.8 Å, and another search could end elsewhere.", "The crystals have begun to react or mix, and the values include that. These atoms have lost at least half of their shortest bonds to their own crystal, and are bonded to the other: 3 O of MgSb₂O₆ (from Sb to Si)."]}, "run_times": ["structure search with the learned potential PET-MAD and D3 (240 atoms): 647 s on 16 vCPUs (AMD EPYC).", "r²SCAN+rVV10 potentials and edges of a bulk crystal in our DFT code (18 atoms): 7 s on 16 vCPUs (AMD EPYC).", "HSE06 band edges of a bulk crystal in our DFT code (18 atoms): 8 s on 16 vCPUs (AMD EPYC).", "r²SCAN+rVV10 relaxation of a slab in our DFT code, 3 runs (96 to 240 atoms): 185 to 1,653 s each on 16 vCPUs (AMD EPYC, Intel Xeon).", "r²SCAN+rVV10 single point of a slab in our DFT code (240 atoms): 238 s on 60 vCPUs (AMD EPYC).", "r²SCAN+rVV10 single point of a slab in our DFT code, 2 runs (96 to 144 atoms): 93 to 328 s each on 16 vCPUs (AMD EPYC, Intel Xeon)."]}